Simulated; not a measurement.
{"formula": "CuSb2F12", "space_group": "P-1", "property": "phonon spectrum", "method": {"name": "harmonic phonons by finite displacements in r²SCAN+rVV10", "program": "The DFT code for the forces and phonopy 4.13 for the interpolation, with our own scripts for the force constants and sums", "known_error": "In our tests of r²SCAN on magnetic insulators, mostly with a U, the highest optical frequency at Γ, without any longitudinal shift, was typically 1% from the measured one and at worst 35% (17 crystals), and the entropy, which lacks the spins' part, up to 22% too low (4)."}, "notes": ["The force constants are from frozen waves at 8 distinct wavevectors, on a superlattice that is at least 9 Å across.", "The LO–TO splitting is from Born charges and ε∞ found by perturbation theory with PBEsol+U, on the crystal as relaxed in PBEsol+U, with a U of 7 eV on Cu, so the longitudinal modes and the highest frequency are less sure than the rest.", "The optical frequencies at Γ are without the shift of the longitudinal modes.", "The sums over the modes are given whether or not the crystal survives to each temperature, and leave out anharmonicity, thermal expansion and the spins' part.", "An instability between the calculated wavevectors could be missed, as could a weak one to a uniform strain.", "The Debye temperature is that of a Debye spectrum with the same mean frequency, and can lie far from the usual one, which rests on the sound waves.", "The dispersion's lines are in the reciprocal axes of the conventional cell, and run from Γ up to the wave that doubles the primitive cell. A point with * is interpolated, which is least sure for the lowest branches, and can make a real mode imaginary. At ζ = 0 the longitudinal modes have their shift for that direction. On a superlattice under 10 Å across, a low mode with * can be off by half or more, as one was in our test of HfVGe. Here the interpolation may well make the lowest modes too soft.", "Wavevectors q are in the reciprocal axes of the conventional cell.", "The values leave out spin–orbit coupling.", "The remaining notes are on the crystal's structure and ground state.", "Without a U, the gap in r²SCAN+rVV10 of a compound with moments on an open d shell can be several times too narrow.", "r²SCAN+rVV10 can choose the wrong magnetic order, or give one to a crystal that really has none."], "caution": "Some of these results are doubtful; see the notes after them.", "values": {"has_imaginary_modes": false, "highest_frequency_cm-1": 722, "optical_frequencies_at_gamma_cm-1": [62, 79, 97, 98, 109, 118, 127, 131, 153, 164, 168, 179, 181, 199, 201, 211, 216, 232, 247, 249, 257, 267, 272, 281, 282, 294, 314, 343, 359, 369, 418, 501, 512, 536, 598, 628, 676, 678, 681, 681, 691, 706], "highest_longitudinal_frequency_at_gamma_cm-1": 722, "frequencies_at_zone_boundary_cm-1": {"q = (0, 0, 1/2)": [32, 34, 41, 48, 64, 73, 105, 117, 124, 130, 131, 149, 161, 170, 182, 187, 200, 202, 215, 219, 241, 251, 254, 257, 274, 276, 281, 291, 302, 314, 344, 359, 377, 418, 501, 513, 544, 622, 629, 677, 678, 681, 683, 707, 713], "q = (0, 1/2, 1/2)": [53, 66, 72, 76, 82, 101, 106, 118, 124, 124, 131, 142, 149, 170, 180, 185, 202, 206, 218, 222, 239, 245, 249, 264, 267, 285, 286, 289, 291, 311, 332, 369, 384, 482, 502, 522, 543, 599, 605, 679, 681, 688, 693, 698, 711], "q = (1/2, 0, 1/2)": [54, 62, 70, 75, 82, 85, 95, 100, 100, 114, 121, 146, 150, 181, 185, 188, 196, 200, 211, 223, 240, 253, 258, 259, 268, 273, 282, 292, 292, 316, 325, 362, 392, 420, 501, 518, 579, 597, 613, 680, 683, 683, 692, 694, 712], "q = (1/2, 0, 0)": [54, 60, 75, 79, 84, 87, 92, 95, 101, 114, 121, 141, 146, 180, 186, 193, 195, 201, 210, 221, 242, 254, 258, 261, 270, 273, 277, 287, 298, 315, 327, 362, 391, 420, 501, 519, 579, 604, 606, 681, 683, 687, 690, 697, 706], "q = (0, 1/2, 0)": [56, 64, 66, 73, 93, 95, 104, 108, 119, 127, 139, 140, 157, 162, 185, 190, 199, 203, 223, 227, 235, 238, 245, 266, 267, 276, 289, 292, 294, 311, 330, 369, 385, 478, 501, 524, 539, 603, 605, 679, 681, 685, 690, 695, 720], "q = (1/2, 1/2, 0)": [63, 68, 76, 76, 83, 95, 102, 116, 117, 128, 132, 136, 149, 168, 176, 195, 199, 210, 217, 218, 234, 242, 255, 256, 270, 274, 287, 295, 296, 313, 327, 366, 388, 453, 499, 527, 547, 605, 612, 679, 681, 685, 685, 705, 709], "q = (1/2, 1/2, 1/2)": [65, 65, 70, 79, 87, 101, 103, 107, 112, 123, 134, 144, 150, 169, 181, 185, 206, 206, 216, 224, 234, 246, 249, 249, 273, 274, 287, 289, 303, 312, 329, 364, 388, 451, 499, 528, 549, 603, 613, 678, 681, 684, 686, 706, 708]}, "dispersion_cm-1": {"(ζ, 0, 0)": {"ζ = 0": [0, 0, 0, 62, 79, 97, 99, 109, 118, 127, 131, 161, 164, 174, 179, 183, 199, 203, 211, 219, 233, 247, 255, 259, 271, 272, 282, 284, 294, 314, 343, 366, 379, 418, 501, 512, 551, 605, 628, 676, 681, 681, 690, 706, 716], "ζ = 1/4*": [24, 34, 51, 70, 80, 92, 98, 107, 111, 115, 126, 154, 160, 173, 187, 188, 195, 200, 211, 222, 237, 249, 255, 257, 268, 277, 283, 284, 295, 315, 332, 364, 387, 419, 501, 514, 564, 606, 620, 680, 682, 684, 690, 700, 711], "ζ = 1/2": [54, 60, 75, 79, 84, 87, 92, 95, 101, 114, 121, 141, 146, 180, 186, 193, 195, 201, 210, 221, 242, 254, 258, 261, 270, 273, 277, 287, 298, 315, 327, 362, 391, 420, 501, 519, 579, 604, 606, 681, 683, 687, 690, 697, 706]}, "(0, ζ, 0)": {"ζ = 0": [0, 0, 0, 62, 79, 97, 98, 110, 118, 127, 131, 154, 164, 173, 179, 181, 199, 203, 211, 216, 241, 247, 254, 267, 272, 276, 282, 293, 294, 314, 343, 360, 369, 418, 512, 529, 540, 604, 628, 676, 678, 681, 688, 706, 720], "ζ = 1/4*": [33, 36, 67, 76, 78, 86, 104, 112, 118, 122, 132, 154, 158, 168, 179, 191, 198, 203, 215, 231, 235, 241, 251, 264, 271, 276, 286, 293, 294, 313, 335, 365, 378, 441, 511, 524, 543, 599, 621, 678, 681, 685, 687, 700, 720], "ζ = 1/2": [56, 64, 66, 73, 93, 95, 104, 108, 119, 127, 139, 140, 157, 162, 185, 190, 199, 203, 223, 227, 235, 238, 245, 266, 267, 276, 289, 292, 294, 311, 330, 369, 385, 478, 501, 524, 539, 603, 605, 679, 681, 685, 690, 695, 720]}, "(0, 0, ζ)": {"ζ = 0": [0, 0, 0, 62, 79, 97, 98, 109, 118, 127, 131, 156, 164, 168, 179, 184, 199, 203, 211, 220, 240, 247, 256, 264, 272, 279, 282, 290, 294, 314, 343, 359, 375, 418, 501, 512, 545, 625, 628, 676, 678, 681, 683, 706, 711], "ζ = 1/4*": [17, 22, 31, 55, 73, 83, 107, 112, 121, 127, 131, 157, 159, 169, 181, 184, 199, 203, 212, 220, 240, 249, 256, 261, 273, 275, 282, 291, 299, 314, 344, 359, 376, 418, 501, 513, 544, 623, 629, 676, 678, 681, 683, 707, 712], "ζ = 1/2": [32, 34, 41, 48, 64, 73, 105, 117, 124, 130, 131, 149, 161, 170, 182, 187, 200, 202, 215, 219, 241, 251, 254, 257, 274, 276, 281, 291, 302, 314, 344, 359, 377, 418, 501, 513, 544, 622, 629, 677, 678, 681, 683, 707, 713]}}, "density_of_states": {"bin_width_cm-1": 40, "percent_of_modes": [1, 8, 11, 8, 9, 9, 11, 9, 3, 4, 1, 1, 4, 2, 2, 3, 2, 12, 0]}, "mean_frequency_cm-1": 308, "mean_frequency_by_element_cm-1": {"Cu": 208, "Sb": 242, "F": 327}, "debye_temperature_of_the_mean_frequency_K": 591, "widest_gap_cm-1": 47, "branch_groups": [{"branches": 29, "range_cm-1": [0, 303], "kinetic_energy_percent": {"F": 76, "Sb": 16}}, {"branches": 2, "range_cm-1": [311, 344], "kinetic_energy_percent": {"F": 92}}, {"branches": 2, "range_cm-1": [359, 392], "kinetic_energy_percent": {"F": 69, "Cu": 23}}, {"branches": 1, "range_cm-1": [418, 482], "kinetic_energy_percent": {"F": 96}}, {"branches": 3, "range_cm-1": [499, 579], "kinetic_energy_percent": {"F": 95}}, {"branches": 2, "range_cm-1": [592, 629], "kinetic_energy_percent": {"F": 94}}, {"branches": 6, "range_cm-1": [676, 722], "kinetic_energy_percent": {"F": 84, "Sb": 16}}], "zero_point_energy_meV_per_atom": 57.3, "vibrational_free_energy_meV_per_atom": {"50 K": 57, "100 K": 54, "200 K": 42, "298 K": 21, "600 K": -82, "1000 K": -273}, "vibrational_entropy_J_per_K_mol_atoms": {"50 K": 2.4, "100 K": 7.4, "200 K": 16.8, "298 K": 24.3, "600 K": 39.7, "1000 K": 51.9}, "isochoric_heat_capacity_J_per_K_mol_atoms": {"50 K": 4.5, "100 K": 10.2, "200 K": 16.9, "298 K": 20.1, "600 K": 23.4, "1000 K": 24.4}, "isochoric_specific_heat_at_298_K_J_per_g_K": 0.564, "mean_on_site_force_constant_N_per_m": {"Cu": 212, "Sb": 785, "F": 167}, "rms_displacement_along_one_axis_at_298_K_Å": null, "rms_displacement_along_one_axis_at_0_K_Å": null, "rms_displacement_by_axis_at_298_K_Å": null}, "structure": {"cell": {"a": 4.925, "b": 5.277, "c": 8.494, "alpha": 75.34, "beta": 88.61, "gamma": 63.9}, "sites": [["Cu", "1a", 0, 0, 0], ["Sb", "2i", 0.2257, 0.5126, 0.7313], ["F", "2i", 0.1914, 0.2591, 0.2783], ["F", "2i", 0.1915, 0.2524, 0.9382], ["F", "2i", 0.1945, 0.2552, 0.6271], ["F", "2i", 0.2644, 0.7372, 0.8751], ["F", "2i", 0.2952, 0.7491, 0.5501], ["F", "2i", 0.3502, 0.7251, 0.2062]], "relaxed_in": "r²SCAN+rVV10", "starting_structure": "a guess, made by putting other elements into another crystal's structure, and relaxing or resizing it with learned potentials"}, "ground_state": {"method": "r²SCAN+rVV10", "program": "dft", "energy_above_hull_meV_per_atom": 0, "magnetic_order": "antiferromagnetic"}, "notes_on_the_results": {"notes": ["No mode is imaginary at the wavevectors that were calculated. Between them the interpolation dips to 4i cm⁻¹ in a few modes, which is probably its own error.", "The zone's boundary is listed only where a wave doubles the cell. The softest mode there has 44% of its kinetic energy on Sb, 41% on F and 14% on Cu, and moves the atoms mostly along b.", "The displacements are unsettled and may be far off, and the sums at 50 to 200 K are less sure than the rest, since they rest on the longest waves, which the interpolation makes too soft.", "The forces are those of its calculated antiferromagnetic order at 0 K."]}, "run_times": {"this_property": ["r²SCAN+rVV10 single point, 217 runs (spin-polarised): from 23 s (30 atoms, 72 k-points) to 73 s (60 atoms, 36 k-points) on 16 vCPUs (AMD EPYC), summing to 2.8 h.", "PBEsol+U single point, 2 runs (30 atoms, 24 k-points, spin-polarised): 9 to 11 s each on 16 vCPUs (AMD EPYC).", "PBEsol+U search for the lowest filling of the orbitals (30 atoms, 8 k-points, spin-polarised, light settings): 86 s on 4 vCPUs (AMD EPYC).", "PBEsol+U relaxation, 3 runs (30 atoms, spin-polarised): from 17 s (24 k-points, 2 steps) to 41 s (108 k-points, 2 steps) on 16 vCPUs (AMD EPYC), summing to 90 s.", "PBEsol+U single point with band energies, 2 runs (30 atoms, 108 k-points, spin-polarised): 39 s (bands at 14 k-points) and 54 s (bands at 68 k-points) on 16 vCPUs (AMD EPYC).", "PBEsol+U DFPT permittivity and Born charges with their ground state (30 atoms, 40 k-points, further k-points of its own for the field's response, spin-polarised): 2.7 min on 16 vCPUs (AMD EPYC).", "phonopy, phonon spectrum and thermal properties from given force constants (15 atoms): 8 s on 4 vCPUs (AMD EPYC).", "phonopy, phonon density of states from given force constants (15 atoms): 4 s on 4 vCPUs (AMD EPYC).", "phonopy, phonon dispersion from given force constants (15 atoms): 2 s on 4 vCPUs (AMD EPYC).", "Together these used 46 vCPU-hours."]}}